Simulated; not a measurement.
{"material": "Pnma YFeO₃(110) on R-3c TeO₃(01-12)", "family": "junctions of semiconductors and insulators", "design": {"substrate": "TeO3", "film": "YFeO3", "fit": 1}, "method": "One abrupt interface between two stoichiometric slabs in vacuum, at 0 K, with the film strained to the substrate. Indices are on the axes of each space group's standard setting. Each crystal was relaxed beforehand in r²SCAN+rVV10 in VASP. The learned potential PET-MAD ranked its faces and endings, and with D3 chose the arrangement, and but for magnetic metals and some other magnets set the film's thinning and inner displacements and each slab's far face, which DFT holds as they are. r²SCAN+rVV10 in our DFT code (PAW, 480 eV, dipole correction) relaxed up to 6 Å on each side of the interface, and the same atoms of each slab alone, for up to three pairs of endings. The values are those of the pair with the highest work of separation less the cost of its two cuts, which is the potential's less what the bare slabs gain in DFT. Band edges are those of the unstrained bulk crystals in HSE06, plus any spin–orbit shift from r²SCAN in VASP, lined up by the atoms' potentials in each slab's middle, and followed to the interface along any field there.", "check_against_measurements": {"summary": "The valence offsets were compared with published measurements on 103 pairs, whatever face was measured, and the conduction offsets on 40, many of them derived from measured gaps. They were 0.91 and 0.93 eV off (root mean square). Half of the valence offsets were within 0.38 eV, but 19 missed by over 1 eV, and the worst by 3.9 eV. Sorted afterwards, those with a face that is said to be made neutral by a partly filled plane, or with a warning of a field, did no better than predicting no change, and those with a gap of over 6 eV were about 1.2 eV off. The work and the dipole are unchecked. About a fifth of the library was added after this comparison: most of its magnets, ordered alloys and semimetals, every crystal of over 24 atoms, and those with Pr, Nd or a noble gas.", "properties": {"valence offset": {"bar": "missed, with a mean error in a change of 0.92 eV, against a bar of 0.35 and 1.76 for predicting no change", "least_change_taken_as_resolved": "0.95 eV"}, "conduction offset": {"bar": "missed, with a mean error in a change of 0.70 eV, against a bar of 0.35 and 1.42 for predicting no change", "least_change_taken_as_resolved": "0.95 eV"}}}, "known_limit": "Our DFT code often warns that a k-mesh, which is shifted off Γ, lacks the crystal's symmetry. For 107 bulk crystals with that warning, the HSE06 gaps were within 0.1 eV of VASP's. Its effect on the slabs is untested.", "warnings": ["HSE06 can miss a magnet's gap by over 1 eV. It makes those of iron(III)'s and chromium(III)'s oxides too wide, and those of manganese(II)'s compounds too narrow.", "Nothing tests how far the two crystals would react in time, or whether this interface could be grown. Other faces, endings or oxygen contents can give very different values."], "caution": "Some of these results are doubtful; see the notes after them.", "substrate": {"formula": "TeO3", "space_group": "R-3c", "lattice_lengths_A": [4.883, 4.883, 13.041], "face": "(01-12)", "cells_in_the_ending": 1, "outer_planes_before_relaxing": "O, O₂ at 1.3 Å, Te₂ at 1.8 Å, O₂ at 2.3 Å (the cut goes through a plane of O₂, and leaves it partly filled, with O)", "on_the_relaxed_bare_face": "each element's outermost atom lies at a depth of 0.0 Å for O and 1.7 Å for Te", "hse06_gap_eV": 3.15, "r2scan_rvv10_gap_without_spin_orbit_coupling_eV": 2.13, "spin_orbit_coupling_included": true, "bare_ionisation_energy_eV": 11.16, "bare_electron_affinity_eV": 8.01}, "film": {"formula": "YFeO3", "space_group": "Pnma", "lattice_lengths_A": [5.588, 7.568, 5.253], "face": "(110)", "cells_in_the_ending": 1, "outer_planes_before_relaxing": "O₂, YO at 0.6 Å, Fe₂ at 1.3 Å, YO at 2.0 Å (the cut goes through a plane of YO₃, and leaves it partly filled, with O₂)", "on_the_relaxed_bare_face": "each element's outermost atom lies at a depth of 0.0 Å for O, 0.5 Å for Y and 1.2 Å for Fe", "space_group_note": "The group is that without the spins. The cell was relaxed in a magnetic order of lower symmetry.", "note": "The lattice lengths are the unstrained crystal's, and the bare levels the strained film's.", "hse06_gap_eV": 3.63, "r2scan_rvv10_gap_without_spin_orbit_coupling_eV": 1.64, "spin_orbit_coupling_included": false, "bare_ionisation_energy_eV": 6.95, "bare_electron_affinity_eV": 3.32}, "fit": "1 cell of YFeO₃(110) on 2 of TeO₃(01-12), with [001] along [01-1-1], in 50.6 Å² and 196 atoms; the film is strained by +3.8% and −1.4% in the plane and −0.4% along its normal", "values": {"valence_offset_eV": 1.51, "conduction_offset_eV": 2.0, "work_of_separation_J_per_m2": 2.45, "shortest_distance_across_A": 1.87, "interface_dipole_eV": -2.69, "alignment": "staggered (type II), with the lower conduction edge in TeO₃ and the higher valence edge in YFeO₃"}, "standard_errors": {"work_of_separation_J_per_m2": 0.01, "valence_offset_eV": 0.28, "conduction_offset_eV": 0.28, "interface_dipole_eV": 0.91, "shortest_distance_across_A": 0.01}, "definitions": {"valence_offset_eV": "The film's valence edge less the substrate's.", "conduction_offset_eV": "The film's conduction edge less the substrate's.", "work_of_separation_J_per_m2": "The energy to part the interface into two relaxed slabs, with the film still strained.", "shortest_distance_across_A": "The shortest distance between an atom of the substrate and one of the film.", "interface_dipole_eV": "How far joining raises the film's levels against the substrate's, from where a common vacuum level puts them.", "standard_errors": "Rough allowances for tied endings, a field in a slab, charge in r²SCAN's bands or a semimetal's gap on the k-mesh. They aren't statistical, and leave out the method's own error."}, "search": ["the learned potential PET-MAD, with D3's dispersion, relaxed 64 placings of 2 pairs of endings, and has a work of separation of 2.42 J/m² for this one", "TeO₃ ends, before relaxing and in one cell of its face, in O, O₂ at 1.3 Å, Te₂ at 1.8 Å, O₂ at 2.3 Å (the cut goes through a plane of O₂, and leaves it partly filled, with O)", "YFeO₃ ends, before relaxing and in one cell of its face, in O₂, YO at 0.6 Å, Fe₂ at 1.3 Å, YO at 2.0 Å (the cut goes through a plane of YO₃, and leaves it partly filled, with O₂)", "the potential has no spin, and was given Ga in place of Fe"], "other_endings": ["in the same DFT with YFeO₃ ending in Y, O₂ at 0.4 Å, O at 0.8 Å, Fe₂ at 1.4 Å (the cut goes through a plane of O₄, and leaves it partly filled, with O₂), which ranks 0.02 J/m² behind: valence offset +0.96 eV, conduction offset +1.44 eV, dipole −4.50 eV and work of separation 2.47 J/m², with a bare ionisation energy of 5.69 eV for YFeO₃ and Fe–O nearest across (its joined cell's furthest atom, of O, moved 2.22 Å; less sure, for states deep in a bare slab's gap and a rearranged joined cell)", "another pair of endings ties with the first, in this ranking or in the potential's alone, so its values could have come first"], "bonding": "shortest distance across 1.87 Å (O–Te, the film's atom first); contacts within 1.17 times their covalent radii and 0.7 Å of both atoms' shortest: O–Te 4.0 per nm² at 1.87–1.90 Å, Fe–O 4.0 per nm² at 1.97–2.24 Å, Y–O 9.9 per nm² at 2.32–2.61 Å", "magnetism": ["bulk YFeO₃ is antiferromagnetic, with 4.0 µB on Fe, which came lowest from 4 collinear starts in VASP's r²SCAN before it was relaxed, by 82 meV for each magnetic atom; longer and non-collinear orders weren't tried, and the real crystal's may differ", "in our DFT code's spheres, which differ from VASP's, its magnetic atoms nearest the interface have 3.6 to 3.7 µB on Fe, against 3.5 µB on Fe at the bare face; inside the slab they have 3.8 µB on Fe", "YFeO₃'s cells are counted as magnetic ones, and its slab's moments needn't cancel", "YFeO₃'s edges leave out spin–orbit coupling", "with spins started as in the bulk, the joined cell has 0.0 µB, and its parts 0.0"], "moments_of_the_structures_atoms_bohr_magnetons": [-0.0, -0.0, -0.0, -0.0, -0.0, -0.0, -0.0, -0.0, -0.0, -0.0, -0.0, -0.0, -0.0, -0.0, -0.0, -0.0, -0.0, -0.0, -0.0, -0.0, -0.0, -0.0, -0.0, -0.0, -0.0, -0.0, -0.0, -0.0, -0.0, -0.0, -0.0, 0.0, 0.0, 0.0, 0.0, 0.0, -0.0, 0.0, 0.0, 0.0, 0.0, 0.01, 0.02, 0.0, 0.01, 0.01, 0.01, 0.07, -0.0, -0.0, -0.0, -0.0, -0.0, -0.0, -0.0, -0.0, -0.0, -0.0, -0.0, -0.0, -0.0, -0.0, -0.0, -0.0, -0.0, -0.0, -0.0, -0.0, -0.0, -0.0, -0.0, -0.0, -0.0, -0.0, -0.0, -0.0, -0.0, -0.0, -0.0, 0.0, -0.0, 0.0, 0.0, 0.0, 0.0, 0.0, 0.0, 0.0, 0.0, 0.01, 0.01, 0.0, 0.0, 0.01, 0.01, 0.04, -0.25, -0.17, -0.01, -0.23, -3.44, -3.54, -0.09, -0.0, -0.07, -0.02, 0.03, 0.03, 0.0, -0.07, 3.76, 3.69, 0.01, 0.0, 0.01, -0.02, 0.02, 0.01, -0.0, -0.02, -3.78, -3.79, -0.01, -0.0, -0.0, 0.03, -0.02, -0.01, 0.0, 0.02, 3.78, 3.76, 0.02, 0.0, -0.01, -0.02, 0.02, 0.0, -0.0, -0.01, -3.8, -3.78, -0.01, -0.0, -0.0, 0.02, -0.02, -0.01, 0.0, 0.02, 3.78, 3.76, 0.02, 0.0, -0.01, -0.02, 0.02, 0.0, -0.0, -0.01, -3.8, -3.78, -0.01, -0.0, 0.0, 0.03, -0.01, -0.01, 0.0, 0.02, 3.77, 3.74, 0.04, 0.0, 0.0, -0.03, 0.02, -0.01, -0.0, -0.01, -3.74, -3.61, -0.01, 0.0, 0.02, 0.01, 0.02, 0.05, 0.0, 0.07, 3.61, 3.67, 0.12, 0.0, 0.09, 0.18], "structure": {"cell_A": [[0.0, 5.181, 0.0], [-9.766, 0.0, 0.0], [0.0, 0.0, 57.6]], "symbols": "O O O Te Te O O O O O O Te Te O O O O O O Te Te O O O O O O Te Te O O O O O O Te Te O O O O O O Te Te O O O O O O Te Te O O O O O O Te Te O O O O O O Te Te O O O O O O Te Te O O O O O O Te Te O O O O O O Te Te O O O O O Y O Fe Fe O Y O O O O Y O Fe Fe O Y O O O O Y O Fe Fe O Y O O O O Y O Fe Fe O Y O O O O Y O Fe Fe O Y O O O O Y O Fe Fe O Y O O O O Y O Fe Fe O Y O O O O Y O Fe Fe O Y O O O O Y O Fe Fe O Y O O O O Y O Fe Fe O Y O O", "substrate_atoms": 96, "positions_from_the_learned_potential_A": [[-3.07, 4.13, 6.8], [-0.75, 5.04, 8.07], [-1.41, 2.42, 7.97], [-2.43, 4.05, 8.48], [-4.9, 1.45, 8.82], [-3.97, 3.06, 9.21], [-3.23, 0.57, 9.11], [-0.8, 1.29, 10.51], [-1.75, 3.9, 10.34], [-3.31, 2.1, 11.68], [-4.03, 4.71, 11.67], [-4.88, 1.15, 12.26], [-2.44, 3.75, 12.18], [-1.56, 0.19, 12.73], [-0.88, 2.78, 12.73], [-3.13, 3.6, 14.01], [-4.2, 1.01, 14.01], [-0.88, 4.43, 15.28], [-1.56, 1.84, 15.28], [-2.44, 3.46, 15.78], [-4.88, 0.87, 15.78], [-4.01, 2.49, 16.28], [-3.32, 5.08, 16.28], [-0.69, 0.72, 17.56], [-1.76, 3.31, 17.56], [-3.32, 1.55, 18.83], [-4.01, 4.14, 18.83], [-4.88, 0.58, 19.33], [-2.44, 3.17, 19.33], [-1.56, 4.79, 19.83], [-0.88, 2.2, 19.83], [-3.13, 3.02, 21.1], [-4.2, 0.43, 21.1], [-0.88, 3.85, 22.38], [-1.56, 1.26, 22.38], [-2.44, 2.88, 22.92], [-4.87, 0.3, 22.86], [-4.03, 1.93, 23.42], [-3.31, 4.52, 23.44], [-0.74, 0.17, 24.72], [-1.74, 2.75, 24.76], [-3.25, 0.91, 25.85], [-4.05, 3.46, 25.94], [-4.82, 5.13, 26.34], [-2.46, 2.53, 26.56], [-1.58, 4.15, 27.1], [-0.89, 1.51, 27.2], [-4.43, 5.12, 28.17], [-7.96, 4.13, 6.8], [-5.63, 5.04, 8.07], [-6.3, 2.42, 7.97], [-7.31, 4.05, 8.48], [-0.01, 1.45, 8.82], [-8.86, 3.06, 9.21], [-8.12, 0.57, 9.11], [-5.68, 1.29, 10.51], [-6.63, 3.9, 10.34], [-8.2, 2.1, 11.68], [-8.91, 4.71, 11.67], [-9.76, 1.15, 12.26], [-7.32, 3.75, 12.18], [-6.45, 0.19, 12.73], [-5.76, 2.78, 12.73], [-8.01, 3.6, 14.01], [-9.08, 1.01, 14.01], [-5.76, 4.43, 15.28], [-6.45, 1.84, 15.28], [-7.32, 3.46, 15.78], [0.0, 0.87, 15.78], [-8.89, 2.49, 16.28], [-8.2, 5.08, 16.28], [-5.57, 0.72, 17.56], [-6.64, 3.31, 17.56], [-8.2, 1.55, 18.83], [-8.89, 4.14, 18.83], [0.0, 0.58, 19.33], [-7.32, 3.17, 19.33], [-6.45, 4.79, 19.83], [-5.76, 2.2, 19.83], [-8.01, 3.02, 21.1], [-9.08, 0.43, 21.1], [-5.76, 3.85, 22.38], [-6.45, 1.26, 22.38], [-7.33, 2.89, 22.87], [-9.76, 0.29, 22.91], [-8.91, 1.94, 23.42], [-8.18, 4.52, 23.43], [-5.62, 0.15, 24.64], [-6.6, 2.73, 24.65], [-8.22, 0.92, 25.88], [-8.99, 3.5, 25.85], [-0.01, 5.13, 26.5], [-7.41, 2.59, 26.36], [-6.54, 4.28, 26.83], [-5.83, 1.6, 26.95], [-9.04, 4.91, 28.3], [-4.14, 1.46, 50.8], [-2.45, 4.28, 50.39], [-4.51, 3.48, 50.34], [-6.62, 4.59, 50.24], [-7.62, 3.41, 49.31], [-2.99, 0.73, 49.6], [-8.93, 2.16, 49.13], [-1.12, 3.47, 48.82], [-5.94, 2.75, 48.59], [-4.26, 4.99, 48.41], [-3.13, 2.42, 48.41], [-1.31, 0.46, 48.38], [-6.33, 0.63, 48.28], [-8.41, 4.61, 48.02], [-9.41, 1.03, 47.45], [-4.52, 3.42, 47.33], [-0.67, 2.56, 46.76], [-2.66, 1.03, 46.57], [-7.69, 1.52, 46.5], [-5.95, 4.51, 46.29], [-4.79, 1.91, 46.18], [-3.04, 4.06, 46.11], [-8.08, 3.67, 45.94], [-0.33, 5.14, 45.79], [-1.33, 3.53, 45.17], [-6.21, 0.94, 45.17], [-2.38, 1.94, 44.55], [-4.39, 3.42, 44.37], [-9.41, 2.99, 44.22], [-7.61, 5.1, 44.06], [-6.53, 2.53, 44.03], [-4.79, 0.38, 43.88], [-9.74, 0.82, 43.72], [-2.05, 4.55, 43.55], [-3.05, 0.94, 42.93], [-7.94, 3.53, 42.93], [-4.06, 2.52, 42.31], [-6.13, 1.06, 42.14], [-1.32, 1.5, 41.98], [-9.35, 4.53, 41.82], [-8.26, 1.96, 41.8], [-6.46, 4.07, 41.64], [-1.72, 3.65, 41.49], [-3.73, 5.12, 41.3], [-4.78, 3.53, 40.69], [-9.66, 0.94, 40.69], [-5.83, 1.94, 40.08], [-7.83, 3.42, 39.89], [-3.09, 2.99, 39.74], [-1.29, 5.1, 39.58], [-0.21, 2.53, 39.56], [-8.23, 0.38, 39.4], [-3.42, 0.82, 39.24], [-5.49, 4.55, 39.07], [-6.5, 0.94, 38.45], [-1.62, 3.53, 38.45], [-7.51, 2.52, 37.83], [-9.58, 1.06, 37.66], [-4.77, 1.5, 37.51], [-3.03, 4.53, 37.34], [-1.94, 1.96, 37.33], [-0.14, 4.07, 37.16], [-5.17, 3.65, 37.01], [-7.17, 5.12, 36.83], [-8.22, 3.53, 36.21], [-3.34, 0.94, 36.21], [-9.27, 1.94, 35.6], [-1.51, 3.42, 35.42], [-6.54, 2.99, 35.26], [-4.74, 5.1, 35.1], [-3.65, 2.53, 35.08], [-1.91, 0.38, 34.92], [-6.87, 0.82, 34.76], [-8.94, 4.55, 34.59], [-0.18, 0.93, 33.96], [-5.01, 3.56, 33.98], [-1.17, 2.53, 33.32], [-3.19, 1.14, 33.11], [-8.27, 1.45, 33.14], [-6.43, 4.53, 32.86], [-5.36, 1.95, 32.98], [-3.62, 4.18, 32.63], [-8.69, 3.58, 32.54], [-0.8, 5.12, 32.29], [-1.91, 3.67, 31.55], [-6.81, 0.92, 31.87], [-2.93, 2.16, 31.05], [-5.11, 3.3, 30.99], [-0.11, 2.98, 30.55], [-8.12, 5.14, 30.7], [-7.29, 2.49, 31.06], [-5.18, 0.9, 30.49], [-0.38, 0.79, 30.13], [-2.28, 4.87, 30.07], [-3.49, 0.96, 29.52], [-8.17, 3.44, 29.61], [-3.08, 2.36, 28.34], [-6.63, 0.57, 28.84], [-8.11, 2.24, 28.13], [-6.31, 3.73, 29.29]], "relaxed_positions_A": [[-3.07, 4.13, 6.8], [-0.75, 5.04, 8.07], [-1.41, 2.42, 7.97], [-2.43, 4.05, 8.48], [-4.9, 1.45, 8.82], [-3.97, 3.06, 9.21], [-3.23, 0.57, 9.11], [-0.8, 1.29, 10.51], [-1.75, 3.9, 10.34], [-3.31, 2.1, 11.68], [-4.03, 4.71, 11.67], [-4.88, 1.15, 12.26], [-2.44, 3.75, 12.18], [-1.56, 0.19, 12.73], [-0.88, 2.78, 12.73], [-3.13, 3.6, 14.01], [-4.2, 1.01, 14.01], [-0.88, 4.43, 15.28], [-1.56, 1.84, 15.28], [-2.44, 3.46, 15.78], [-4.88, 0.87, 15.78], [-4.01, 2.49, 16.28], [-3.32, 5.08, 16.28], [-0.69, 0.72, 17.56], [-1.76, 3.31, 17.56], [-3.32, 1.55, 18.83], [-4.01, 4.14, 18.83], [-4.88, 0.58, 19.33], [-2.44, 3.17, 19.33], [-1.56, 4.79, 19.83], [-0.88, 2.2, 19.83], [-3.13, 3.02, 21.1], [-4.2, 0.43, 21.1], [-0.88, 3.85, 22.38], [-1.56, 1.26, 22.38], [-2.44, 2.88, 22.92], [-4.88, 0.29, 22.86], [-4.02, 1.92, 23.38], [-3.32, 4.51, 23.4], [-0.72, 0.16, 24.7], [-1.75, 2.75, 24.72], [-3.26, 0.93, 25.84], [-4.03, 3.47, 25.92], [-4.81, 5.14, 26.33], [-2.46, 2.54, 26.53], [-1.57, 4.16, 27.04], [-0.89, 1.53, 27.12], [-4.44, 5.13, 28.16], [-7.96, 4.13, 6.8], [-5.63, 5.04, 8.07], [-6.3, 2.42, 7.97], [-7.31, 4.05, 8.48], [-0.01, 1.45, 8.82], [-8.86, 3.06, 9.21], [-8.12, 0.57, 9.11], [-5.68, 1.29, 10.51], [-6.63, 3.9, 10.34], [-8.2, 2.1, 11.68], [-8.91, 4.71, 11.67], [-9.76, 1.15, 12.26], [-7.32, 3.75, 12.18], [-6.45, 0.19, 12.73], [-5.76, 2.78, 12.73], [-8.01, 3.6, 14.01], [-9.08, 1.01, 14.01], [-5.76, 4.43, 15.28], [-6.45, 1.84, 15.28], [-7.32, 3.46, 15.78], [0.0, 0.87, 15.78], [-8.89, 2.49, 16.28], [-8.2, 5.08, 16.28], [-5.57, 0.72, 17.56], [-6.64, 3.31, 17.56], [-8.2, 1.55, 18.83], [-8.89, 4.14, 18.83], [0.0, 0.58, 19.33], [-7.32, 3.17, 19.33], [-6.45, 4.79, 19.83], [-5.76, 2.2, 19.83], [-8.01, 3.02, 21.1], [-9.08, 0.43, 21.1], [-5.76, 3.85, 22.38], [-6.45, 1.26, 22.38], [-7.33, 2.88, 22.86], [-9.77, 0.29, 22.91], [-8.9, 1.93, 23.38], [-8.19, 4.51, 23.39], [-5.59, 0.15, 24.62], [-6.63, 2.73, 24.63], [-8.23, 0.93, 25.85], [-8.98, 3.51, 25.84], [0.01, 5.14, 26.48], [-7.41, 2.59, 26.35], [-6.52, 4.25, 26.8], [-5.84, 1.58, 26.9], [-9.06, 4.94, 28.27], [-4.11, 1.47, 50.85], [-2.43, 4.29, 50.44], [-4.49, 3.48, 50.39], [-6.6, 4.59, 50.29], [-7.6, 3.42, 49.36], [-2.97, 0.73, 49.65], [-8.91, 2.17, 49.18], [-1.1, 3.47, 48.87], [-5.92, 2.75, 48.64], [-4.24, 5.0, 48.46], [-3.11, 2.43, 48.46], [-1.29, 0.47, 48.43], [-6.31, 0.64, 48.33], [-8.39, 4.62, 48.06], [-9.39, 1.04, 47.5], [-4.5, 3.43, 47.38], [-0.65, 2.57, 46.81], [-2.64, 1.04, 46.62], [-7.67, 1.52, 46.55], [-5.93, 4.51, 46.34], [-4.77, 1.92, 46.22], [-3.02, 4.07, 46.16], [-8.06, 3.67, 45.99], [-0.31, 5.15, 45.84], [-1.31, 3.54, 45.22], [-6.19, 0.95, 45.22], [-2.36, 1.95, 44.6], [-4.36, 3.43, 44.42], [-9.39, 2.99, 44.27], [-7.59, 5.11, 44.1], [-6.51, 2.54, 44.08], [-4.77, 0.39, 43.93], [-9.72, 0.83, 43.77], [-2.03, 4.55, 43.6], [-3.03, 0.95, 42.98], [-7.92, 3.54, 42.98], [-4.04, 2.53, 42.36], [-6.11, 1.07, 42.19], [-1.3, 1.51, 42.03], [-9.33, 4.54, 41.87], [-8.24, 1.97, 41.85], [-6.44, 4.08, 41.69], [-1.7, 3.65, 41.54], [-3.71, 5.13, 41.35], [-4.76, 3.54, 40.74], [-9.64, 0.95, 40.74], [-5.8, 1.95, 40.13], [-7.81, 3.43, 39.94], [-3.07, 2.99, 39.79], [-1.27, 5.11, 39.63], [-0.19, 2.54, 39.6], [-8.21, 0.39, 39.45], [-3.4, 0.83, 39.29], [-5.47, 4.55, 39.12], [-6.48, 0.95, 38.5], [-1.6, 3.54, 38.5], [-7.49, 2.53, 37.88], [-9.56, 1.07, 37.71], [-4.75, 1.51, 37.55], [-3.01, 4.54, 37.39], [-1.92, 1.97, 37.37], [-0.12, 4.08, 37.21], [-5.15, 3.65, 37.06], [-7.15, 5.13, 36.88], [-8.2, 3.54, 36.26], [-3.32, 0.95, 36.26], [-9.25, 1.95, 35.65], [-1.49, 3.43, 35.47], [-6.52, 2.99, 35.31], [-4.72, 5.11, 35.15], [-3.63, 2.54, 35.13], [-1.89, 0.39, 34.97], [-6.85, 0.83, 34.81], [-8.92, 4.55, 34.64], [-0.17, 0.94, 34.02], [-5.02, 3.55, 34.03], [-1.18, 2.58, 33.34], [-3.18, 1.12, 33.18], [-8.24, 1.47, 33.18], [-6.45, 4.5, 32.9], [-5.33, 1.91, 32.98], [-3.62, 4.19, 32.62], [-8.7, 3.59, 32.6], [-0.78, 5.16, 32.3], [-1.91, 3.65, 31.58], [-6.79, 0.92, 31.89], [-2.98, 2.13, 31.07], [-5.12, 3.32, 31.05], [-0.13, 2.95, 30.61], [-8.12, 5.16, 30.68], [-7.31, 2.53, 31.11], [-5.24, 0.86, 30.5], [-0.39, 0.79, 30.18], [-2.3, 4.84, 30.09], [-3.5, 0.96, 29.56], [-8.17, 3.41, 29.65], [-3.08, 2.35, 28.29], [-6.64, 0.55, 28.82], [-8.09, 2.25, 28.1], [-6.29, 3.69, 29.3]], "largest_force_eV_per_A": 0.038}, "notes_on_the_results": {"warnings": ["Alone, the slab of TeO₃ has states deep in its gap, as a face that isn't fully reconstructed does. Its bare levels, the dipole and the work may therefore be far from a real surface's, and so may the line-up where the crystals hardly bond.", "YFeO₃'s bare levels, and so the dipole, are those of its partly filled plane, and may be far from a real surface's. So may the line-up, where the crystals hardly bond.", "The joined cell has rearranged, moving an atom of O in YFeO₃ by 1.7 Å, and another search could end elsewhere."]}, "run_times": ["structure search with the learned potential PET-MAD and D3 (196 atoms): 798 s on 16 vCPUs (AMD EPYC).", "r²SCAN+rVV10 potentials and edges of a bulk crystal in our DFT code, 2 runs (8 to 20 atoms): 7 to 20 s each on 16 vCPUs (Intel Xeon).", "HSE06 band edges of a bulk crystal in our DFT code, 2 runs (8 to 20 atoms): 11 to 21 s each on 16 vCPUs (AMD EPYC).", "r²SCAN+rVV10 relaxation of a slab in our DFT code, 5 runs (96 to 196 atoms): 183 to 2,814 s each on 16 vCPUs (Intel Xeon).", "r²SCAN+rVV10 single point of a slab in our DFT code, 5 runs (96 to 196 atoms): 41 to 605 s each on 16 vCPUs (AMD EPYC, Intel Xeon)."]}